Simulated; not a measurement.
{"formula": "Y2CuIn3", "space_group": "P3m1", "property": "plasma frequency and Fermi velocity", "method": {"name": "r²SCAN", "program": "The DFT code and BoltzTraP2 26.3.1", "known_error": "In our tests on 28 metals, its plasma frequencies missed the measured ones by 13% in the median and were mostly too high, most of all in the magnets Fe and FeSn, at 1.7 and 2.6 times the measured."}, "notes": ["BoltzTraP2 interpolated the bands from 173 irreducible k-points. The sums over the Fermi surface are at 300 K, without spin–orbit coupling. The plasma frequency is Drude's, unscreened. All electrons are taken to have one mean free path λ, which isn't calculated. Correlations that make electrons heavier are left out."], "caution": "The crystal's structure or ground state is in some doubt; see the notes after the results.", "structure": {"cell": {"a": 4.688, "c": 7.492}, "sites": [["Y", "1a", 0, 0, 0], ["Y", "1a", 0, 0, 0.4598], ["Cu", "1b", "1/3", "2/3", 0.1737], ["In", "1b", "1/3", "2/3", 0.7893], ["In", "1c", "2/3", "1/3", 0.2425], ["In", "1c", "2/3", "1/3", 0.6704]], "relaxed_in": "r²SCAN", "starting_structure": "a guess, made by putting other elements into another crystal's structure, and relaxing or resizing it with learned potentials"}, "values": {"plasma_frequency_eV": 2.09, "rms_fermi_velocity_1e5_m_per_s": 5.16, "resistivity_times_mean_free_path_1e-16_ohm_m2": 60.4, "lowest_plasma_frequency_eV": 1.4, "highest_plasma_frequency_eV": 2.37, "resistivity_times_mean_free_path_along_best_axis_1e-16_ohm_m2": 48.3, "resistivity_times_mean_free_path_along_worst_axis_1e-16_ohm_m2": 122}, "ground_state": {"method": "r²SCAN", "program": "dft", "energy_above_hull_meV_per_atom": 7, "magnetic_order": "none"}, "notes_on_the_results": {"notes": ["The plasma frequency is 2.37 eV in the ab plane and 1.40 along c, with a root mean square of 2.09. On their own k-mesh, these sums have 0.15 states per eV and atom at the Fermi level.", "The resistivity times λ is 48.3 × 10⁻¹⁶ Ω m² in the ab plane and 122 along c, with a harmonic mean of 60.4.", "The remaining notes are on the crystal's structure and ground state.", "Learned potentials relaxed some other structures of this formula and put them higher, and DFT didn't calculate them, so one may still be lower."]}, "run_times": {"this_property": ["r²SCAN single point with band energies, 2 runs (6 atoms, 450 k-points): 16 s (bands at 80 k-points) and 29 s (bands at 173 k-points) on 4 vCPUs (AMD EPYC).", "r²SCAN single point with band energies (6 atoms, 450 k-points, bands at 320 k-points): 16 s on 16 vCPUs (AMD EPYC).", "BoltzTraP2, band interpolation and Boltzmann transport, 2 runs (6 atoms, 4 bands): 3 s (80 irreducible k-points) and 3 s (173 irreducible k-points) on 4 vCPUs (AMD EPYC).", "Together these used 7.7 vCPU-minutes."]}}